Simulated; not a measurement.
{"what": "One Ne atom of 25 eV hits bare Si(100), with buckled dimers (p(2×2)), along the normal, as an ion from a plasma would", "aimed_at": "point 1 of an evenly scattered sequence", "series": "Other records change one of the energy, the projectile, the angle, the aim and the surface.", "method": "Born–Oppenheimer dynamics on r²SCAN forces from plane-wave PAW DFT in VASP, at a cutoff of 400 eV, with the PAW files Si_GW, H_GW and Ne_GW, the Γ point, Gaussian smearing of 0.08 eV and no dipole correction. Our script moved the atoms by velocity Verlet, with a varying time step. The slab was relaxed in r²SCAN, to forces of 0.04 eV/Å, and starts at rest, with no thermal or zero-point motion. The Ne arrives as a neutral atom with 25 eV far from the surface, and stands for an ion that has been neutralised on its way in. The atoms at the slab's back are on weak springs, with friction and a mass of at least 16 daltons, so that they take up the shock as a deep solid would. Atoms over 6.1 Å to the side of the first contact have a weaker friction, which takes up what would have spread sideways, unless the projectile has touched them or they're off their sites. Spin-polarised states are tried as atoms come loose. They're also tried every 70 steps while a bond is broken. If a trial's state is lower, and the atom or group that gains the moment is loose, that gets the difference back as motion, having been pulled back by too high a state. Otherwise the difference is lost. Whatever comes clear of the slab is taken out of the cell, and its energy is corrected for the rest of its way by calculating it and the slab apart. The run ends 60 fs after the last atom had 1 eV or was on its way out, or at a limit of time or steps. It goes on for up to 510 fs after the hardest collision while a halogen, or a projectile heavier than He, is driven in and most of the energy is potential, since it may then rebound. This one first stopped at 235 fs, and was continued in case a displaced atom had been slow only at its turning point. If a bond has changed, an atom other than H is over 2 Å from its place, or the slab has gained or lost an atom, it's then relaxed with its back held, which is a sudden quench.", "surface": "The slab was cut from the bulk crystal, with 7 atomic layers and an H-capped back. The lowest 2 layers and their H are held. The p(2×2) buckling stands in for the real face's closely related c(4×2). For this impact it was repeated sideways, to 2 times the area and thickened by 2.7 Å of its crystal. The cell is Si₁₄₄H₃₂, over 236 Å², and 11.9 Å thick. Here only 64 atoms count as its back, and the rest are free.", "known_errors": "This is one trajectory, and no yield or mean. The first collision changes smoothly with the aim and the energy, but what leaves and what damage stays can change wholly with a shift of a few tenths of an Å, as a real surface's vibrations would bring. The surface is undamaged, where one under a plasma is soon disordered. The electrons stay in their ground state, so an ion's neutralisation energy and any heating of the electrons are left out. Along the part of its path that lies no more than 1 Å outside the slab, Lindhard and Scharff's formula puts the projectile's loss to them at 1.8 eV (7% of its energy), which is only a rough guide for so slow an atom. The usual cells' sizes and frictions were tested with the learned potential NEP89 and a ZBL repulsion, on 780 impacts of Ar at 25 to 75 eV on 13 surfaces, against cells of about 800 to 1,500 atoms, which for the amorphous ones were wider but no deeper. The projectile's fate was the same in 97%, and the energy that it kept differed by a mean 0.4% of the impact's. Where either cell lost an atom off its top, both lost as many in about 70%. The counts of broken bonds differed by 28% of their mean. This sort of impact hasn't been checked against measurements.", "depths": "Depths count down from the host's top, which is the highest atom of its own elements in the slab at rest, outside any loose molecule, and are negative above that. Bonds are judged by distance.", "first_atoms_near_the_line_of_flight_in_r²SCAN": [{"atom": "Si", "depth_Å": 0.0, "off_the_line_by_Å": 1.79, "bonded_to": "3 Si", "its_shortest_bond_Å": 2.32}, {"atom": "Si", "depth_Å": 1.43, "off_the_line_by_Å": 0.84, "bonded_to": "4 Si", "its_shortest_bond_Å": 2.33}, {"atom": "Si", "depth_Å": 2.67, "off_the_line_by_Å": 1.49, "bonded_to": "4 Si", "its_shortest_bond_Å": 2.38}, {"atom": "Si", "depth_Å": 4.08, "off_the_line_by_Å": 1.92, "bonded_to": "4 Si", "its_shortest_bond_Å": 2.37}], "outcome_in_r²SCAN": "The Ne is reflected, and keeps 2.82 eV (11.3% of its energy). Nothing else leaves within 562 fs. Once relaxed, the slab's remaining atoms are within 0.9 Å of their places, and no bond between them is broken or new.", "the_trajectory_in_r²SCAN": {"fs": 562, "steps": 224, "the_projectile's_greatest_depth_Å": 1.58, "its_closest_approaches_Å": {"Si": 1.4}, "falls_to_a_lower_electronic_state": ["0.14 eV at 316 fs"], "what_came_clear": [{"what": "Ne", "through": "the top", "clear_after_fs": 175, "kinetic_energy_far_away_eV": 2.82, "degrees_from_the_normal": 22, "turned_by_degrees": 158, "cost_of_the_rest_of_its_way_when_taken_out_eV": 0.0}], "greatest_kinetic_energy_of_one_of_the_slab's_atoms_eV": {"Si": {"in_the_trajectory": 4.31, "from_a_head-on_collision_of_two_free_atoms": 24.33}}, "where_the_energy_is_at_the_end_eV": {"the_motion_of_all_that_left": 2.82, "the_motion_of_all_that_stayed": 6.3, "potential_energy": 6.85, "taken_up_by_friction": 8.93, "lost_in_changes_of_electronic_state": 0.14, "lost_by_the_total's_error": -0.04}, "some_steps": {"columns": ["fs", "the projectile's depth, Å", "its kinetic energy, eV", "its nearest atom, Å", "the slab's kinetic energy, eV", "the potential energy, eV"], "rows": [[0.8, -2.77, 24.98, "Si 3.30", 0.0, 0.03], [5.1, -2.12, 24.84, "Si 2.77", 0.0, 0.17], [9.3, -1.47, 24.29, "Si 2.32", 0.01, 0.7], [13.6, -0.82, 22.86, "Si 2.01", 0.05, 2.06], [18.1, -0.18, 20.19, "Si 1.84", 0.28, 4.49], [22.9, 0.45, 16.07, "Si 1.44", 1.25, 7.65], [25.1, 0.68, 14.14, "Si 1.40", 2.37, 8.48], [28.5, 0.99, 12.82, "Si 1.56", 4.3, 7.82], [50.1, 1.52, 5.99, "Si 1.80", 9.62, 9.32], [87.0, 1.18, 1.67, "Si 2.04", 7.05, 16.1], [128.5, 0.15, 2.34, "Si 2.44", 5.11, 16.72], [167.9, -1.58, 2.82, "Si 3.36", 7.41, 13.44], [208.4, null, null, null, 5.68, 14.63], [544.4, null, null, null, 6.27, 7.24]]}}, "the_hardest_collision": {"about": "The step with the greatest force on the projectile, before anything had left. Its potential energy counts from the slab at rest and the projectile far away, and is a single point in each method on r²SCAN's structures. ", "fs": 25.1, "depth_Å": 0.68, "nearest_atom": "Si", "distance_Å": 1.4, "r²SCAN_force_eV_per_Å": 22.2, "the_projectile's_kinetic_energy_eV": 14.14, "potential_energy_eV": {"r²SCAN": 8.48, "r²SCAN+rVV10": 8.39, "PBEsol": 8.2, "RPBE": 9.03}, "the_methods'_spread": "0.83 eV, which is 3% of the impact's energy"}, "afterwards": {"about": "The slab was relaxed in r²SCAN to forces of 0.06 eV/Å, which can leave a few tenths of an eV of strain. The lasting energy is that of this slab, and of each atom or group that was taken out, relaxed and at rest, over the untouched slab's and the free projectile's. The other methods' are single points on r²SCAN's structures. One k-point couples the damage to its periodic images, so each method's value includes +0.23 eV, by which a shifted 2×2 mesh changes r²SCAN's on the same structures.", "lasting_energy_eV (negative is downhill)": {"r²SCAN": 0.2, "r²SCAN+rVV10": 0.18, "PBEsol": 0.07, "RPBE": 0.35}, "methods_on_its_sign": "too near zero to tell"}, "starting_structure": {"about": "36 atoms at and beneath the first contact, relaxed in r²SCAN. All places are in Cartesian Å, with x and y from the aim, and z from the host's top. The line of flight crosses x = y = 0 at z = 1.99.", "cell": [[10.872, 10.872, 0.0], [-10.872, 10.872, 0.0], [0.0, 0.0, 25.9]], "r²SCAN_gap_on_these_k-points_eV": 0.43, "atoms": ["Si -1.78 -0.08 0.00", "Si -0.88 4.45 -0.01", "Si 4.55 -0.98 -0.01", "Si -4.76 -2.54 -0.70", "Si 0.69 2.89 -0.71", "Si 2.09 -3.95 -0.71", "Si -3.34 1.48 -0.71", "Si -0.12 0.83 -1.43", "Si -2.70 -1.73 -1.43", "Si 2.74 3.70 -1.44", "Si 2.91 -1.90 -1.45", "Si -2.53 3.54 -1.45", "Si 0.04 -4.76 -1.45", "Si -5.40 0.67 -1.45", "Si 5.47 0.67 -1.45", "Si 0.04 6.11 -1.45", "Si -1.33 -3.25 -2.67", "Si 1.39 -0.53 -2.67", "Si 4.11 2.19 -2.68", "Si -1.32 2.18 -2.98", "Si -4.04 -0.53 -2.98", "Si 1.39 4.90 -2.98", "Si 4.11 -3.25 -2.98", "Si 1.39 -5.97 -2.98", "Si 0.05 -1.92 -4.08", "Si 2.73 0.85 -4.08", "Si -2.71 -4.59 -4.08", "Si -2.66 0.81 -4.31", "Si 0.01 3.57 -4.31", "Si 2.77 -4.63 -4.31", "Si -1.27 -0.59 -5.55", "Si 1.41 2.17 -5.55", "Si 1.37 -3.23 -5.55", "Si 4.05 -0.48 -5.55", "Si -4.06 2.20 -5.55", "Si 0.05 0.81 -6.90"]}, "run_times": ["r²SCAN relaxation in VASP (176 atoms): 1,310 s on 32 vCPUs (Intel Xeon).", "single points of a free atom or molecule in VASP, in several spin states (r²SCAN) (1 atoms): 35 s on 16 vCPUs (AMD EPYC).", "a leg of a r²SCAN trajectory in VASP, 5 runs (177 atoms): 4,170 to 7,458 s each on 32 vCPUs (AMD EPYC, Intel Xeon).", "r²SCAN relaxation in VASP, after an impact, 2 runs (176 atoms): 902 to 4,023 s each on 32 vCPUs (AMD EPYC, Intel Xeon).", "single points in VASP (r²SCAN, r²SCAN+rVV10, PBEsol, RPBE), 3 runs (176 to 177 atoms): 232 to 601 s each on 32 vCPUs (AMD EPYC).", "single points of a free atom or molecule in VASP, in several spin states (r²SCAN, r²SCAN+rVV10, PBEsol, RPBE) (1 atoms): 72 s on 16 vCPUs (AMD EPYC).", "single point in VASP (r²SCAN), 2 runs (176 atoms): 540 to 587 s each on 32 vCPUs (AMD EPYC, Intel Xeon).", "r²SCAN single point in VASP, with Bader's charges by critic2 (176 atoms): 283 s on 32 vCPUs (AMD EPYC)."]}